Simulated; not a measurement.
{"material": "C2/c Nb₂O₅(100) on Fddd RuAl₂(001)", "family": "junctions of semiconductors and insulators", "design": {"substrate": "RuAl2", "film": "Nb2O5", "fit": 1}, "method": "One abrupt interface between two stoichiometric slabs in vacuum, at 0 K, with the film strained to the substrate. Indices are on the axes of each space group's standard setting. Each crystal was relaxed beforehand in r²SCAN+rVV10 in VASP. The learned potential PET-MAD ranked its faces and endings, and with D3 chose the arrangement, and but for magnetic metals and some other magnets set the film's thinning and inner displacements and each slab's far face, which DFT holds as they are. r²SCAN+rVV10 in our DFT code (PAW, 480 eV, dipole correction) relaxed up to 6 Å on each side of the interface, and the same atoms of each slab alone, for up to three pairs of endings. The values are those of the pair with the highest work of separation less the cost of its two cuts, which is the potential's less what the bare slabs gain in DFT. Band edges are those of the unstrained bulk crystals in HSE06, plus any spin–orbit shift from r²SCAN in VASP, lined up by the atoms' potentials in each slab's middle, and followed to the interface along any field there.", "check_against_measurements": {"summary": "The valence offsets were compared with published measurements on 103 pairs, whatever face was measured, and the conduction offsets on 40, many of them derived from measured gaps. They were 0.91 and 0.93 eV off (root mean square). Half of the valence offsets were within 0.38 eV, but 19 missed by over 1 eV, and the worst by 3.9 eV. Sorted afterwards, those with a face that is said to be made neutral by a partly filled plane, or with a warning of a field, did no better than predicting no change, and those with a gap of over 6 eV were about 1.2 eV off. The work and the dipole are unchecked. About a fifth of the library was added after this comparison: most of its magnets, ordered alloys and semimetals, every crystal of over 24 atoms, and those with Pr, Nd or a noble gas.", "properties": {"valence offset": {"bar": "missed, with a mean error in a change of 0.92 eV, against a bar of 0.35 and 1.76 for predicting no change", "least_change_taken_as_resolved": "0.95 eV"}, "conduction offset": {"bar": "missed, with a mean error in a change of 0.70 eV, against a bar of 0.35 and 1.42 for predicting no change", "least_change_taken_as_resolved": "0.95 eV"}}}, "known_limit": "Our DFT code often warns that a k-mesh, which is shifted off Γ, lacks the crystal's symmetry. For 107 bulk crystals with that warning, the HSE06 gaps were within 0.1 eV of VASP's. Its effect on the slabs is untested.", "warnings": ["Nothing tests how far the two crystals would react in time, or whether this interface could be grown. Other faces, endings or oxygen contents can give very different values."], "caution": "Some of these results are doubtful; see the notes after them.", "substrate": {"formula": "RuAl2", "space_group": "Fddd", "lattice_lengths_A": [4.699, 7.963, 8.772], "face": "(001)", "cells_in_the_ending": 1, "outer_planes_before_relaxing": "RuAl₂, RuAl₂ at 2.2 Å", "on_the_relaxed_bare_face": "each element's outermost atom lies at a depth of 0.0 Å for Al and 0.1 Å for Ru", "hse06_gap_eV": 0.59, "r2scan_rvv10_gap_without_spin_orbit_coupling_eV": 0.18, "spin_orbit_coupling_included": true, "bare_ionisation_energy_eV": 4.35, "bare_electron_affinity_eV": 3.76}, "film": {"formula": "Nb2O5", "space_group": "C2/c", "lattice_lengths_A": [12.77, 4.868, 5.545], "face": "(100)", "cells_in_the_ending": 1, "outer_planes_before_relaxing": "O₂, Nb₂ at 0.8 Å, O₂ at 1.2 Å, O₂ at 2.5 Å", "on_the_relaxed_bare_face": "each element's outermost atom lies at a depth of 0.0 Å for O and 0.9 Å for Nb", "note": "The lattice lengths are the unstrained crystal's, and the bare levels the strained film's.", "hse06_gap_eV": 4.11, "r2scan_rvv10_gap_without_spin_orbit_coupling_eV": 3.09, "spin_orbit_coupling_included": true, "bare_ionisation_energy_eV": 8.9, "bare_electron_affinity_eV": 4.8}, "fit": "3 cells of Nb₂O₅(100) on 4 of RuAl₂(001), with [010] along [100], in 74.8 Å² and 258 atoms; the film is strained by −3.5% and −4.3% in the plane and +3.1% along its normal", "values": {"valence_offset_eV": -3.88, "conduction_offset_eV": -0.37, "work_of_separation_J_per_m2": 1.37, "shortest_distance_across_A": 1.86, "interface_dipole_eV": 0.67, "alignment": "staggered (type II), with the lower conduction edge in Nb₂O₅ and the higher valence edge in RuAl₂"}, "standard_errors": {"valence_offset_eV": 0.2, "conduction_offset_eV": 0.2, "interface_dipole_eV": 0.2}, "definitions": {"valence_offset_eV": "The film's valence edge less the substrate's.", "conduction_offset_eV": "The film's conduction edge less the substrate's.", "work_of_separation_J_per_m2": "The energy to part the interface into two relaxed slabs, with the film still strained.", "shortest_distance_across_A": "The shortest distance between an atom of the substrate and one of the film.", "interface_dipole_eV": "How far joining raises the film's levels against the substrate's, from where a common vacuum level puts them.", "standard_errors": "Rough allowances for tied endings, a field in a slab, charge in r²SCAN's bands or a semimetal's gap on the k-mesh. They aren't statistical, and leave out the method's own error."}, "search": ["the learned potential PET-MAD, with D3's dispersion, relaxed 32 placings, and has a work of separation of 1.47 J/m² for this one", "RuAl₂ ends, before relaxing and in one cell of its face, in RuAl₂, RuAl₂ at 2.2 Å", "Nb₂O₅ ends, before relaxing and in one cell of its face, in O₂, Nb₂ at 0.8 Å, O₂ at 1.2 Å, O₂ at 2.5 Å"], "other_endings": [], "bonding": "shortest distance across 1.86 Å (O–Al, the film's atom first); contacts within 1.17 times their covalent radii and 0.7 Å of both atoms' shortest: O–Al 5.3 per nm² at 1.86–1.91 Å, O–Ru 2.7 per nm² at 2.15–2.17 Å, Nb–Ru 2.7 per nm² at 2.46–3.44 Å", "structure": {"cell_A": [[-2.388, 4.047, 0.0], [-13.715, -8.094, 0.0], [0.0, 0.0, 56.0]], "symbols": "Ru Al Al Ru Al Al Ru Al Al Ru Al Al Ru Al Al Ru Al Al Ru Al Al Ru Al Al Ru Al Al Ru Al Al Ru Al Al Ru Al Al Ru Al Al Ru Al Al Ru Al Al Ru Al Al Ru Al Al Ru Al Al Ru Al Al Ru Al Al Ru Al Al Ru Al Al Ru Al Al Ru Al Al Ru Al Al Ru Al Al Ru Al Al Ru Al Al Ru Al Al Ru Al Al Ru Al Al Ru Al Al Ru Al Al Ru Al Al Ru Al Al Ru Al Al Ru Al Al Ru Al Al Ru Al Al Ru Al Al Ru Al Al Ru Al Al Ru Al Al Ru Al Al O O Nb Nb O O O O O O Nb Nb O O O O Nb Nb O O O O O O Nb Nb O O O O Nb Nb O O O O O O Nb Nb O O O O Nb Nb O O O O O O Nb Nb O O O O Nb Nb O O O O O O Nb Nb O O O O Nb Nb O O O O O O Nb Nb O O O O Nb Nb O O O O O O Nb Nb O O O O Nb Nb O O O O O O Nb Nb O O O O Nb Nb O O O O O O Nb Nb O O", "substrate_atoms": 132, "positions_from_the_learned_potential_A": [[-10.36, -2.03, 7.09], [-7.99, -3.39, 6.89], [-8.12, -0.66, 6.89], [-11.48, -4.05, 9.24], [-9.22, -2.73, 9.16], [-6.89, -1.33, 9.16], [-9.17, -4.05, 11.39], [-9.19, -1.34, 11.36], [-6.91, -2.71, 11.36], [-8.05, -2.02, 13.56], [-5.79, -0.69, 13.56], [-10.31, -3.36, 13.56], [-10.36, -2.02, 15.75], [-8.0, -3.36, 15.75], [-8.11, -0.69, 15.75], [-11.48, -4.05, 17.94], [-9.22, -2.72, 17.94], [-6.88, -1.33, 17.94], [-9.17, -4.05, 20.13], [-9.19, -1.33, 20.13], [-6.91, -2.72, 20.13], [-8.05, -2.02, 22.33], [-5.79, -0.69, 22.33], [-10.31, -3.36, 22.33], [-10.37, -2.02, 24.51], [-8.01, -3.35, 24.53], [-8.11, -0.69, 24.5], [-11.5, -4.03, 26.65], [-9.22, -2.67, 26.76], [-6.87, -1.32, 26.68], [-9.17, -4.03, 28.77], [-9.2, -1.34, 29.17], [-6.89, -2.74, 28.82], [-5.74, -2.03, 7.09], [-5.76, 0.65, 6.89], [-3.49, -0.66, 6.89], [-9.25, -0.0, 9.24], [-6.99, 1.32, 9.16], [-2.27, -1.33, 9.16], [-6.94, -0.0, 11.39], [-4.57, -1.34, 11.36], [-4.68, 1.33, 11.36], [-5.82, 2.02, 13.56], [-1.17, -0.69, 13.56], [-5.69, -3.36, 13.56], [-5.74, -2.02, 15.75], [-5.76, 0.69, 15.75], [-3.48, -0.69, 15.75], [-9.25, -0.0, 17.94], [-4.6, -2.72, 17.94], [-2.26, -1.33, 17.94], [-6.93, -0.0, 20.13], [-4.57, -1.33, 20.13], [-4.68, 1.33, 20.13], [-5.82, 2.02, 22.33], [-1.17, -0.69, 22.33], [-8.07, 0.69, 22.33], [-5.74, -2.02, 24.48], [-5.76, 0.69, 24.5], [-3.48, -0.7, 24.53], [-9.22, -0.01, 26.65], [-7.0, 1.32, 26.68], [-4.65, 2.68, 26.76], [-6.92, 0.0, 28.86], [-4.55, -1.32, 28.84], [-4.65, 1.3, 29.15], [-3.51, 2.02, 7.09], [-1.14, 0.65, 6.89], [-14.97, -4.71, 6.89], [-4.63, -0.0, 9.24], [-2.36, 1.32, 9.16], [-13.75, -5.37, 9.16], [-2.31, -0.0, 11.39], [-2.33, 2.71, 11.36], [-13.77, -6.76, 11.36], [-1.19, 2.02, 13.56], [-12.65, -4.74, 13.56], [-3.45, 0.69, 13.56], [-3.51, 2.02, 15.75], [-1.14, 0.69, 15.75], [-14.96, -4.74, 15.75], [-4.62, -0.0, 17.94], [-2.37, 1.33, 17.94], [-13.74, -5.38, 17.94], [-2.31, -0.0, 20.13], [-2.33, 2.72, 20.13], [-13.77, -6.76, 20.13], [-1.19, 2.02, 22.33], [-12.65, -4.74, 22.33], [-3.45, 0.69, 22.33], [-3.51, 2.03, 24.51], [-1.15, 0.7, 24.53], [-14.97, -4.74, 24.5], [-4.64, 0.01, 26.66], [-2.36, 1.37, 26.76], [-13.73, -5.35, 26.68], [-2.31, 0.0, 28.76], [-2.39, 2.76, 29.15], [-13.76, -6.78, 28.83], [-12.6, -6.07, 7.09], [-12.62, -3.39, 6.89], [-10.35, -4.71, 6.89], [-2.39, 4.04, 9.24], [-13.84, -2.73, 9.16], [-9.13, -5.37, 9.16], [-13.79, -4.05, 11.39], [-11.42, -5.38, 11.36], [-11.54, -2.71, 11.36], [-10.29, -6.07, 13.56], [-8.03, -4.74, 13.56], [-12.54, -7.4, 13.56], [-12.6, -6.07, 15.75], [-12.62, -3.36, 15.75], [-10.34, -4.74, 15.75], [0.0, 0.0, 17.94], [-11.46, -6.76, 17.94], [-9.11, -5.38, 17.94], [-13.79, -4.05, 20.13], [-11.43, -5.38, 20.13], [-11.53, -2.72, 20.13], [-10.29, -6.07, 22.33], [-8.03, -4.74, 22.33], [-14.93, -3.36, 22.33], [-12.6, -6.07, 24.48], [-12.62, -3.35, 24.5], [-10.34, -4.74, 24.53], [-16.08, -4.05, 26.65], [-11.47, -6.76, 26.69], [-11.51, -1.35, 26.76], [-13.79, -4.05, 28.86], [-11.45, -5.31, 28.84], [-11.53, -2.7, 29.16], [-2.02, 3.23, 49.11], [-13.2, -3.94, 49.11], [-14.85, -3.44, 48.21], [-11.52, -3.86, 48.21], [-11.57, -5.74, 48.19], [-14.14, -6.62, 48.18], [-11.96, -3.44, 46.43], [-14.69, -4.03, 46.43], [-12.83, -5.78, 45.07], [-1.07, 0.38, 45.07], [-11.99, -4.22, 44.68], [-15.4, -3.67, 44.69], [-1.69, 2.7, 43.8], [-13.5, -3.4, 43.81], [-11.48, -4.93, 42.71], [-13.38, -6.93, 42.71], [-1.19, 2.0, 41.83], [-11.5, -6.65, 41.83], [-14.05, -4.55, 41.45], [-12.1, -2.63, 41.46], [-12.16, -6.3, 40.08], [-1.18, 1.22, 40.08], [-15.4, -4.57, 38.71], [-12.77, -3.79, 38.7], [-12.15, -7.06, 38.33], [-10.98, -3.81, 38.34], [-11.0, -5.53, 37.44], [-13.68, -6.23, 37.45], [-14.07, -3.72, 36.34], [-11.38, -3.04, 36.34], [-12.88, -2.17, 35.53], [-14.01, -5.46, 35.55], [-0.52, 0.72, 35.05], [-12.28, -5.47, 35.05], [-14.76, -5.04, 33.75], [-12.89, -3.0, 33.72], [-10.95, -4.74, 32.08], [-12.94, -6.57, 32.11], [-14.62, -5.7, 32.05], [-13.42, -2.6, 32.01], [-13.71, -4.27, 31.02], [-2.53, 2.93, 31.02], [-6.59, 0.53, 49.11], [-4.05, 1.46, 49.11], [-5.71, 1.96, 48.21], [-2.38, 1.54, 48.21], [-2.43, -0.34, 48.19], [-4.99, -1.22, 48.18], [-2.82, 1.96, 46.43], [-5.55, 1.37, 46.43], [-3.69, -0.39, 45.07], [-5.64, -2.31, 45.07], [-2.85, 1.17, 44.68], [-6.25, 1.72, 44.69], [-6.26, -0.0, 43.8], [-4.36, 2.0, 43.81], [-2.34, 0.46, 42.71], [-4.24, -1.54, 42.71], [-5.76, -0.7, 41.83], [-2.36, -1.26, 41.83], [-4.9, 0.85, 41.45], [-2.96, 2.77, 41.46], [-3.02, -0.9, 40.08], [-5.75, -1.48, 40.08], [-6.25, 0.83, 38.71], [-3.63, 1.61, 38.7], [-3.01, -1.67, 38.33], [-1.84, 1.58, 38.34], [-1.86, -0.13, 37.44], [-4.53, -0.83, 37.45], [-4.93, 1.68, 36.33], [-2.24, 2.36, 36.34], [-3.74, 3.23, 35.53], [-4.88, -0.06, 35.52], [-5.08, -1.98, 35.05], [-3.14, -0.06, 35.06], [-5.61, 0.33, 33.71], [-3.78, 2.43, 33.71], [-1.8, 0.7, 32.12], [-3.82, -1.18, 32.06], [-5.53, -0.32, 31.99], [-4.31, 2.88, 32.01], [-4.54, 1.15, 31.02], [-7.14, 0.22, 31.02], [-11.16, -2.16, 49.11], [-8.62, -1.24, 49.11], [-10.28, -0.74, 48.21], [-6.95, -1.16, 48.21], [-7.0, -3.04, 48.19], [-9.56, -3.92, 48.18], [-7.39, -0.74, 46.43], [-10.12, -1.33, 46.43], [-8.26, -3.09, 45.07], [-10.21, -5.01, 45.07], [-7.42, -1.52, 44.68], [-10.83, -0.98, 44.69], [-10.83, -2.7, 43.8], [-8.93, -0.7, 43.81], [-6.91, -2.24, 42.71], [-8.81, -4.23, 42.71], [-10.33, -3.4, 41.83], [-6.93, -3.96, 41.83], [-9.47, -1.85, 41.45], [-7.53, 0.07, 41.46], [-7.59, -3.6, 40.08], [-10.33, -4.17, 40.08], [-10.82, -1.87, 38.71], [-8.2, -1.09, 38.7], [-7.58, -4.36, 38.33], [-6.41, -1.11, 38.34], [-6.43, -2.83, 37.44], [-9.1, -3.53, 37.45], [-9.49, -1.03, 36.34], [-6.81, -0.34, 36.34], [-8.31, 0.54, 35.56], [-9.45, -2.76, 35.53], [-9.65, -4.68, 35.06], [-7.7, -2.78, 35.05], [-10.18, -2.39, 33.72], [-8.29, -0.33, 33.77], [-6.37, -2.04, 32.12], [-8.35, -3.89, 32.15], [-10.03, -3.09, 32.02], [-8.82, 0.12, 32.08], [-9.13, -1.55, 31.04], [-11.66, -2.47, 31.02]], "relaxed_positions_A": [[-10.36, -2.03, 7.09], [-7.99, -3.39, 6.89], [-8.12, -0.66, 6.89], [-11.48, -4.05, 9.24], [-9.22, -2.73, 9.16], [-6.89, -1.33, 9.16], [-9.17, -4.05, 11.39], [-9.19, -1.34, 11.36], [-6.91, -2.71, 11.36], [-8.05, -2.02, 13.56], [-5.79, -0.69, 13.56], [-10.31, -3.36, 13.56], [-10.36, -2.02, 15.75], [-8.0, -3.36, 15.75], [-8.11, -0.69, 15.75], [-11.48, -4.05, 17.94], [-9.22, -2.72, 17.94], [-6.88, -1.33, 17.94], [-9.17, -4.05, 20.13], [-9.19, -1.33, 20.13], [-6.91, -2.72, 20.13], [-8.05, -2.02, 22.33], [-5.79, -0.69, 22.33], [-10.31, -3.36, 22.33], [-10.38, -2.01, 24.52], [-8.03, -3.35, 24.53], [-8.13, -0.69, 24.51], [-11.52, -4.01, 26.7], [-9.24, -2.65, 26.76], [-6.89, -1.33, 26.7], [-9.25, -3.99, 28.89], [-9.3, -1.28, 29.15], [-6.99, -2.72, 28.88], [-5.74, -2.03, 7.09], [-5.76, 0.65, 6.89], [-3.49, -0.66, 6.89], [-9.25, -0.0, 9.24], [-6.99, 1.32, 9.16], [-2.27, -1.33, 9.16], [-6.94, -0.0, 11.39], [-4.57, -1.34, 11.36], [-4.68, 1.33, 11.36], [-5.82, 2.02, 13.56], [-1.17, -0.69, 13.56], [-5.69, -3.36, 13.56], [-5.74, -2.02, 15.75], [-5.76, 0.69, 15.75], [-3.48, -0.69, 15.75], [-9.25, 0.0, 17.94], [-4.6, -2.72, 17.94], [-2.26, -1.33, 17.94], [-6.93, 0.0, 20.13], [-4.57, -1.33, 20.13], [-4.68, 1.33, 20.13], [-5.82, 2.02, 22.33], [-1.17, -0.69, 22.33], [-8.07, 0.69, 22.33], [-5.75, -2.02, 24.51], [-5.77, 0.69, 24.51], [-3.49, -0.69, 24.54], [-9.26, 0.0, 26.7], [-7.02, 1.31, 26.69], [-4.68, 2.7, 26.78], [-6.96, -0.01, 28.92], [-4.61, -1.35, 28.85], [-4.71, 1.3, 29.14], [-3.51, 2.02, 7.09], [-1.14, 0.65, 6.89], [-14.97, -4.71, 6.89], [-4.63, -0.0, 9.24], [-2.36, 1.32, 9.16], [-13.75, -5.37, 9.16], [-2.31, -0.0, 11.39], [-2.33, 2.71, 11.36], [-13.77, -6.76, 11.36], [-1.19, 2.02, 13.56], [-12.65, -4.74, 13.56], [-3.45, 0.69, 13.56], [-3.51, 2.02, 15.75], [-1.14, 0.69, 15.75], [-14.96, -4.74, 15.75], [-4.62, 0.0, 17.94], [-2.37, 1.33, 17.94], [-13.74, -5.38, 17.94], [-2.31, 0.0, 20.13], [-2.33, 2.72, 20.13], [-13.77, -6.76, 20.13], [-1.19, 2.02, 22.33], [-12.65, -4.74, 22.33], [-3.45, 0.69, 22.33], [-3.52, 2.03, 24.54], [-1.17, 0.7, 24.54], [-15.0, -4.73, 24.5], [-4.66, 0.02, 26.73], [-2.37, 1.38, 26.78], [-13.75, -5.34, 26.67], [-2.33, 0.0, 28.86], [-2.42, 2.76, 29.17], [-13.78, -6.76, 28.82], [-12.6, -6.07, 7.09], [-12.62, -3.39, 6.89], [-10.35, -4.71, 6.89], [-2.39, 4.04, 9.24], [-13.84, -2.73, 9.16], [-9.13, -5.37, 9.16], [-13.79, -4.05, 11.39], [-11.42, -5.38, 11.36], [-11.54, -2.71, 11.36], [-10.29, -6.07, 13.56], [-8.03, -4.74, 13.56], [-12.54, -7.4, 13.56], [-12.6, -6.07, 15.75], [-12.62, -3.36, 15.75], [-10.34, -4.74, 15.75], [0.0, 0.0, 17.94], [-11.46, -6.76, 17.94], [-9.11, -5.38, 17.94], [-13.79, -4.05, 20.13], [-11.43, -5.38, 20.13], [-11.53, -2.72, 20.13], [-10.29, -6.07, 22.33], [-8.03, -4.74, 22.33], [-14.93, -3.36, 22.33], [-12.62, -6.06, 24.51], [-12.64, -3.34, 24.51], [-10.36, -4.73, 24.53], [-16.12, -4.05, 26.71], [-11.48, -6.73, 26.7], [-11.53, -1.33, 26.74], [-13.83, -4.06, 28.89], [-11.49, -5.29, 28.87], [-11.64, -2.64, 29.11], [-1.9, 3.21, 49.12], [-13.08, -3.96, 49.12], [-14.74, -3.46, 48.22], [-11.41, -3.88, 48.22], [-11.46, -5.76, 48.2], [-14.02, -6.64, 48.2], [-11.84, -3.46, 46.44], [-14.58, -4.05, 46.44], [-12.71, -5.8, 45.08], [-0.95, 0.36, 45.08], [-11.88, -4.24, 44.69], [-15.28, -3.69, 44.7], [-1.57, 2.68, 43.81], [-13.39, -3.42, 43.82], [-11.37, -4.95, 42.73], [-13.27, -6.95, 42.72], [-1.07, 1.98, 41.84], [-11.39, -6.67, 41.84], [-13.93, -4.57, 41.46], [-11.99, -2.65, 41.47], [-12.05, -6.32, 40.09], [-1.07, 1.2, 40.09], [-15.28, -4.59, 38.72], [-12.65, -3.81, 38.71], [-12.04, -7.08, 38.34], [-10.87, -3.83, 38.35], [-10.89, -5.55, 37.46], [-13.56, -6.25, 37.46], [-13.96, -3.76, 36.38], [-11.27, -3.05, 36.36], [-12.76, -2.2, 35.52], [-13.96, -5.47, 35.51], [-0.43, 0.68, 35.1], [-12.2, -5.52, 35.11], [-14.68, -5.14, 33.72], [-12.83, -3.11, 33.8], [-10.9, -4.9, 32.0], [-12.86, -6.68, 32.1], [-14.53, -5.84, 32.01], [-13.3, -2.7, 32.06], [-13.67, -4.36, 31.03], [-2.48, 2.81, 31.03], [-6.48, 0.51, 49.12], [-3.94, 1.44, 49.12], [-5.59, 1.94, 48.22], [-2.26, 1.52, 48.22], [-2.31, -0.36, 48.2], [-4.88, -1.24, 48.2], [-2.7, 1.94, 46.44], [-5.43, 1.35, 46.44], [-3.57, -0.41, 45.08], [-5.52, -2.33, 45.08], [-2.73, 1.15, 44.69], [-6.14, 1.7, 44.7], [-6.14, -0.02, 43.81], [-4.24, 1.98, 43.82], [-2.23, 0.44, 42.73], [-4.12, -1.56, 42.72], [-5.64, -0.72, 41.84], [-2.24, -1.28, 41.84], [-4.79, 0.83, 41.46], [-2.85, 2.75, 41.47], [-2.9, -0.92, 40.09], [-5.64, -1.49, 40.09], [-6.14, 0.81, 38.72], [-3.51, 1.59, 38.71], [-2.9, -1.69, 38.34], [-1.72, 1.57, 38.35], [-1.75, -0.15, 37.46], [-4.42, -0.85, 37.46], [-4.81, 1.64, 36.37], [-2.14, 2.34, 36.37], [-3.68, 3.17, 35.51], [-4.86, -0.1, 35.48], [-4.96, -2.01, 35.1], [-3.05, -0.1, 35.11], [-5.48, 0.3, 33.67], [-3.67, 2.36, 33.73], [-1.76, 0.56, 31.99], [-3.77, -1.27, 32.0], [-5.53, -0.46, 31.96], [-4.28, 2.74, 32.01], [-4.47, 1.04, 30.98], [-7.11, 0.14, 31.06], [-11.05, -2.18, 49.12], [-8.51, -1.26, 49.12], [-10.16, -0.76, 48.22], [-6.83, -1.18, 48.22], [-6.89, -3.06, 48.2], [-9.45, -3.94, 48.2], [-7.27, -0.76, 46.44], [-10.01, -1.35, 46.44], [-8.14, -3.11, 45.08], [-10.09, -5.03, 45.08], [-7.31, -1.54, 44.69], [-10.71, -1.0, 44.7], [-10.72, -2.72, 43.81], [-8.82, -0.72, 43.82], [-6.8, -2.26, 42.73], [-8.7, -4.25, 42.72], [-10.21, -3.42, 41.84], [-6.81, -3.98, 41.84], [-9.36, -1.87, 41.46], [-7.42, 0.05, 41.47], [-7.48, -3.62, 40.09], [-10.21, -4.19, 40.09], [-10.71, -1.89, 38.72], [-8.08, -1.11, 38.71], [-7.47, -4.38, 38.34], [-6.3, -1.13, 38.35], [-6.32, -2.85, 37.46], [-8.99, -3.55, 37.46], [-9.37, -1.04, 36.36], [-6.69, -0.35, 36.37], [-8.29, 0.51, 35.55], [-9.45, -2.73, 35.32], [-9.59, -4.7, 35.07], [-7.58, -2.82, 35.0], [-10.1, -2.33, 33.74], [-8.09, -0.41, 33.82], [-6.32, -2.16, 32.1], [-8.32, -3.94, 32.36], [-9.8, -3.46, 31.24], [-8.87, -0.03, 32.19], [-9.11, -1.56, 31.03], [-11.62, -2.65, 31.01]], "largest_force_eV_per_A": 0.056}, "notes_on_the_results": {"warnings": ["Alone, the slab of RuAl₂ has states deep in its gap, as a face that isn't fully reconstructed does. Its bare levels, the dipole and the work may therefore be far from a real surface's, and so may the line-up where the crystals hardly bond.", "In r²SCAN's narrower gaps the two crystals' bands overlap, so charge that passes between them may make the offsets too small."]}, "run_times": ["structure search with the learned potential PET-MAD and D3 (258 atoms): 425 s on 16 vCPUs (Intel Xeon).", "r²SCAN+rVV10 potentials and edges of a bulk crystal in our DFT code, 2 runs (6 to 14 atoms): 6 to 8 s each on 16 vCPUs (AMD EPYC, Intel Xeon).", "HSE06 band edges of a bulk crystal in our DFT code, 2 runs (6 to 14 atoms): 12 to 19 s each on 16 vCPUs (Intel Xeon).", "r²SCAN+rVV10 relaxation of a slab in our DFT code, 3 runs (126 to 258 atoms): 282 to 3,717 s each on 16 vCPUs (Intel Xeon).", "r²SCAN+rVV10 single point of a slab in our DFT code (258 atoms): 318 s on 60 vCPUs (Intel Xeon).", "r²SCAN+rVV10 single point of a slab in our DFT code, 2 runs (126 to 132 atoms): 90 to 155 s each on 16 vCPUs (Intel Xeon)."]}